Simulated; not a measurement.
{"property": "how strain changes a point defect's energies", "host": "zinc-blende InP", "formula": "InP", "defect": "a vacancy of In", "symbol": "v_In", "method": "Plane-wave PAW DFT, in a supercell of 256 sites with one k-point away from Γ, Gaussian smearing of 0.01 eV and no symmetry, at 0 K and without vibrations, dispersion or spin–orbit coupling. Each charge starts from its own lowest site, structure and spin, which a search of many sites, rebonded shapes and random moves had found in r²SCAN and HSE06, without strain and with an older build. Other low shapes or spins were tried again here, and any that came lower was taken. HSE06 relaxed the atoms to 0.005 eV/Å without strain, and to 0.01 at each strain of the series. DD-r²SCAN and r²SCAN each moved the atoms again, without strain. Each method has its own lattice and elastic constants, and its cutoff's middle is 390 eV in HSE06, 450 eV in DD-r²SCAN and 450 eV in r²SCAN. DD-r²SCAN is a dielectric-dependent global hybrid on r²SCAN, whose 10.3% of exact exchange is the inverse of r²SCAN's optical permittivity. Each relaxed cell was searched for lower electronic states, with an open shell's net spin held. A strained one starts from the unstrained structure and magnetic order, so another form may come lower under strain. Dipoles come from the stress less the perfect supercell's, averaged over the defect's own symmetry. Charged formation energies have Kumagai and Oba's correction, with r²SCAN's static permittivity and its slope in the strain. Their dipoles take the band edge's own slope, in place of the program's estimated offset.", "known_error": "Against measurements, and as a share of their mean size, HSE06 missed the volumes of 12 dopants in Si, Ge, GaAs and diamond by 20% on average, the pressure shifts of 16 levels in Si, Ge, GaAs and InP by 19%, and the traceless dipoles of 6 defects in Si and diamond by 26%, with every clear sign right. Most of those levels' shifts are largely the band's own. No other host was checked, and so no oxide or nitride.", "definitions": "Strain and stress are positive in tension. The conventional cell's a lies along x and its b in the plane of x and y, and tensors are listed as xx, yy, zz, yz, xz and xy. The elastic dipole is minus the formation energy's slope in the strain, with the atoms' chemical potentials fixed. The relaxation volume is that energy's slope in the pressure, where 1 Å³ is 6.24 meV/GPa. It's the crystal's change of volume at a fixed number of sites. An atom's listed neighbours are only its nearest, and may leave out bonds that are over about a tenth longer. So these volumes and the series leave out the new site that a vacancy's atom may take elsewhere, which its formation volume and enthalpy would include. A charged defect's values depend on where its electrons go, and have the Fermi level tied to the valence band's top unless they name the conduction band. Where a strain splits either edge, dipoles and slopes take its mean, while the series takes the highest valence state and the lowest conduction one. Under biaxial strain the crystal is a film on the named plane with a free face, and under uniaxial stress a bar along the named direction with free sides, both by linear elasticity. Slopes are for the printed orientation under each equivalent plane or direction. The series takes at each sign the one that lowers the energy most, as if the defect could turn. Each charge is oriented and turned by itself, so the difference of two charges' printed slopes needn't be a level's.", "notes": ["By the search it can also take the charge -1 and 0, at which it wasn't strained."], "host_crystal": {"space_group": "F-43m", "a_b_c_Å": {"HSE06": [5.902, 5.902, 5.902], "DD-r²SCAN": [5.892, 5.892, 5.892], "r²SCAN": [5.907, 5.907, 5.907]}, "volume_per_atom_Å3": {"HSE06": 25.7, "DD-r²SCAN": 25.57, "r²SCAN": 25.76}, "bulk_modulus_GPa": {"HSE06": 69, "DD-r²SCAN": 71, "r²SCAN": 68}, "elastic_constants_in_HSE06_GPa": {"C11": 100, "C12": 54, "C44": 47}, "band_gap_eV": {"HSE06": 1.36, "DD-r²SCAN": 1.53, "r²SCAN": 1.03}, "gap_under_pressure_meV_per_GPa": {"HSE06": 88.5, "DD-r²SCAN": 87.7, "r²SCAN": 85.5}, "dipole_to_add_per_unit_charge_for_the_conduction_band_in_HSE06_eV": [6.1, 6.1, 6.1, 0.0, 0.0, 0.0]}, "states": [{"charge": -2, "net_spin_μB": 1, "structure_in_HSE06": {"point_group_within_0.04_Å": "3m", "in_words": "A site of In, which in the perfect crystal has 4 neighbours at a mean 2.56 Å, is empty, with 3 P at 2.26 Å and 1 P at 2.69 Å from its middle. The host's other largest moves are P by 0.30 Å and P by 0.30 Å. The largest moments, in μB, are 0.67 on P.", "nearest_atoms_Å": ["P 1.29 1.33 -1.29", "P 1.29 -1.29 1.33", "P -1.33 -1.29 -1.29", "P -1.55 1.55 1.55"]}, "elastic_dipole_eV": {"HSE06": [-6.5, -6.5, -6.5, -1.2, 1.2, 1.2], "DD-r²SCAN": [-7.1, -7.1, -7.1, -1.4, 1.4, 1.4], "r²SCAN": [-7.5, -7.5, -7.5, -1.5, 1.5, 1.5]}, "relaxation_volume_Å3": {"HSE06": -15.1, "DD-r²SCAN": -15.9, "r²SCAN": -17.7}, "relaxation_volume_with_the_Fermi_level_at_the_conduction_band_Å3": {"HSE06": -43.5, "DD-r²SCAN": -44.0, "r²SCAN": -45.1}, "slopes_of_the_formation_energy": {"meV_per_%_of_biaxial_strain": {"(0 0 1), (0 1 0), (1 0 0)": {"HSE06": 61, "DD-r²SCAN": 64, "r²SCAN": 69}}, "meV_per_%_of_strain_under_uniaxial_stress": {"[1 1 0], [0 1 -1], [1 0 1]": {"HSE06": 18, "DD-r²SCAN": 18, "r²SCAN": 19}, "[1 -1 0], [1 0 -1], [0 1 1]": {"HSE06": 42, "DD-r²SCAN": 46, "r²SCAN": 49}}}}, {"charge": -3, "net_spin_μB": 0, "structure_in_HSE06": {"point_group_within_0.04_Å": "-43m", "in_words": "A site of In, which in the perfect crystal has 4 neighbours at a mean 2.56 Å, is empty, with 4 P at 2.26 Å from its middle.", "nearest_atoms_Å": ["P 1.30 1.30 -1.30", "P 1.30 -1.30 1.30", "P -1.30 1.30 1.30", "P -1.30 -1.30 -1.30"]}, "elastic_dipole_eV": {"HSE06": [-8.2, -8.2, -8.2, 0.0, 0.0, 0.0], "DD-r²SCAN": [-8.5, -8.5, -8.5, 0.0, 0.0, 0.0], "r²SCAN": [-8.7, -8.7, -8.7, 0.0, 0.0, 0.0]}, "relaxation_volume_Å3": {"HSE06": -19.1, "DD-r²SCAN": -19.1, "r²SCAN": -20.3}, "relaxation_volume_with_the_Fermi_level_at_the_conduction_band_Å3": {"HSE06": -61.6, "DD-r²SCAN": -61.3, "r²SCAN": -61.4}, "slopes_of_the_formation_energy": {"meV_per_%_of_biaxial_strain": {"(0 0 1), (0 1 0), (1 0 0)": {"HSE06": 77, "DD-r²SCAN": 77, "r²SCAN": 79}}, "meV_per_%_of_strain_under_uniaxial_stress": {"[1 1 0], [1 -1 0], [1 0 -1], [0 1 1], [0 1 -1], [1 0 1]": {"HSE06": 38, "DD-r²SCAN": 38, "r²SCAN": 39}}}}], "levels": [{"transition": "(-2/-3)", "above_the_valence_band_eV": {"HSE06": 0.93, "DD-r²SCAN": 0.97, "r²SCAN": 0.7}, "growth_of_its_distance_from_the_valence_band_meV_per_GPa": {"HSE06": -24, "DD-r²SCAN": -20, "r²SCAN": -16}, "growth_of_its_distance_from_the_conduction_band_meV_per_GPa": {"HSE06": 113, "DD-r²SCAN": 108, "r²SCAN": 102}}], "agreement_of_the_methods": "Each of the defect's volumes and slopes has 3 methods. Of the 11 that aren't close to zero, they agree on every sign, and their range is a median 8% of the largest size. They agree on the order of the charges' volumes.", "series_in_HSE06": {"hydrostatic_pressure": {"volume_change_%": [-1.5, 0.0, 1.5], "pressure_GPa": [1.08, 0.0, -1.0], "band_gap_eV": [1.456, 1.364, 1.272], "charge_-2": {"change_in_formation_energy_meV": [-116, 0, 86], "mean_distance_from_an_empty_site_of_In_to_its_neighbours_Å": [2.306, 2.364, 2.419]}, "charge_-3": {"change_in_formation_energy_meV": [-142, 0, 113], "mean_distance_from_an_empty_site_of_In_to_its_neighbours_Å": [2.212, 2.26, 2.308]}, "(-2/-3)_above_the_valence_band_eV": [0.899, 0.926, 0.953]}, "biaxial_strain_on_(0 0 1)_unless_another_is_named": {"strain_%": [-2.0, -1.0, 0.0, 1.0, 2.0], "stress_GPa": [-2.05, -0.99, 0.0, 0.94, 1.82], "volume_change_per_unit_strain": 0.93, "band_gap_eV": [1.398, 1.384, 1.364, 1.24, 1.119], "rise_of_the_valence_top_beyond_its_mean_slope_meV": [75, 36, 0, 66, 127], "what_spin–orbit_coupling_would_add_to_that_rise_meV": [-3, -2, 0, -21, -28], "charge_-2": {"change_in_formation_energy_meV": [-333, -148, 0, -82, -178], "mean_distance_from_an_empty_site_of_In_to_its_neighbours_Å": [2.287, 2.327, 2.364, 2.398, 2.432]}, "charge_-3": {"change_in_formation_energy_meV": [-424, -197, 0, -129, -265], "mean_distance_from_an_empty_site_of_In_to_its_neighbours_Å": [2.206, 2.232, 2.26, 2.29, 2.324]}, "(-2/-3)_above_the_valence_band_eV": [0.834, 0.877, 0.926, 0.879, 0.838]}, "uniaxial_stress_along_[1 1 0]_unless_another_is_named": {"strain_%": [-1.0, 0.0, 1.0], "stress_GPa": [-0.97, 0.0, 0.94], "volume_change_per_unit_strain": 0.46, "band_gap_eV": [1.339, 1.364, 1.302], "rise_of_the_valence_top_beyond_its_mean_slope_meV": [51, 0, 32], "what_spin–orbit_coupling_would_add_to_that_rise_meV": [-18, 0, -8], "charge_-2": {"direction": ["[1 -1 0]", null, "[1 1 0]"], "change_in_formation_energy_meV": [-154, 0, -50], "mean_distance_from_an_empty_site_of_In_to_its_neighbours_Å": [2.342, 2.364, 2.378]}, "charge_-3": {"change_in_formation_energy_meV": [-198, 0, -63], "mean_distance_from_an_empty_site_of_In_to_its_neighbours_Å": [2.247, 2.26, 2.274]}, "(-2/-3)_above_the_valence_band_eV": [0.882, 0.926, 0.914]}}, "run_times": ["r²SCAN relaxation and search for lower states of the perfect supercell, in the DFT code (256 atoms): 167 s on 32 vCPUs (AMD EPYC).", "r²SCAN relaxation, in the DFT code, 3 runs (255 atoms): 131 to 309 s each on 32 vCPUs (AMD EPYC).", "HSE06 relaxation and search for lower states of the perfect supercell, in the DFT code (256 atoms): 72 s on one H200.", "HSE06 relaxation and search for lower states, in the DFT code, 2 runs (255 atoms): 65 to 76 s each on one H200.", "HSE06 relaxations and searches for lower states under strain of the perfect supercell, in the DFT code, 4 runs (256 atoms): 112 to 225 s each on one H200.", "HSE06 relaxations and searches for lower states under strain, in the DFT code, 2 runs (255 atoms): 493 to 539 s each on one H200.", "r²SCAN relaxation, in the DFT code, 2 runs (255 atoms): 114 to 124 s each on 16 vCPUs (AMD EPYC).", "DD-r²SCAN relaxation and search for lower states of the perfect supercell, in the DFT code (256 atoms): 83 s on one H200.", "DD-r²SCAN relaxation and search for lower states, in the DFT code, 2 runs (255 atoms): 93 to 95 s each on one H200.", "r²SCAN relaxation and search for lower states, in the DFT code, 2 runs (255 atoms): 169 to 295 s each on 32 vCPUs (AMD EPYC)."]}